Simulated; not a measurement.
{"series": "Pairs of Zr on a site of Ga with a defect on a site of Ga in β-Ga2O3, at the charge +1", "what_changes": "the partner", "about": "These values are gathered from the members' own records, and the series may have further members that aren't given here. A pair of members is compared in the methods that have both. The methods disagree on it if two put it in opposite orders, each by more than any stated margin, and it's otherwise too close to tell if one is within that margin. Signs are counted likewise. A percentage is null where the mean size is within the margin. Agreement between methods doesn't show that they're right.", "quantities": [{"quantity": "the relaxation volume with the Fermi level tied to the conduction band's edge, in Å³", "methods_and_checks": ["Plane-wave PAW DFT, from supercells' stresses, with each method on its own lattice. Against measurements, and as a share of their mean size, HSE06 missed the volumes of 12 dopants in Si, Ge, GaAs and diamond by 20% on average, the pressure shifts of 16 levels in Si, Ge, GaAs and InP by 19%, and the traceless dipoles of 6 defects in Si and diamond by 26%, with every clear sign right. Most of those levels' shifts are largely the band's own. No other host was checked, and so no oxide or nitride."], "members": [{"member": "Be on a site of Ga", "HSE06": 9.2, "DD-r²SCAN": 9.6, "r²SCAN": 8.6}, {"member": "Ca on a site of Ga", "HSE06": 29.3, "DD-r²SCAN": 29.2, "HSEsol": 25.6}, {"member": "Fe on a site of Ga", "HSE06": 17.5, "DD-r²SCAN": 17.6, "r²SCAN": 17.4}, {"member": "Li on a site of Ga", "HSE06": 18.1, "DD-r²SCAN": 18.0, "r²SCAN": 17.3}, {"member": "Zn on a site of Ga", "HSE06": 19.6, "DD-r²SCAN": 19.5, "r²SCAN": 18.4}], "agreement": {"margin": 0.7, "all methods": {"on_each_member's_sign": {"agree": 5, "disagree": 0}, "on_each_pair's_order": {"agree": 9, "disagree": 0, "too_close_to_tell": 1}}, "DD-r²SCAN against HSE06": {"on_each_member's_sign": {"agree": 5, "disagree": 0}, "on_each_pair's_order": {"agree": 9, "disagree": 0, "too_close_to_tell": 1}, "mean_difference": 0.04, "mean_absolute_difference_as_percent_of_the_mean_size": 0.9, "mean_absolute_difference_in_changes_between_members_as_percent_of_their_mean_size": 2.8}, "r²SCAN against HSE06": {"on_each_member's_sign": {"agree": 4, "disagree": 0}, "on_each_pair's_order": {"agree": 5, "disagree": 0, "too_close_to_tell": 1}, "mean_difference": -0.675, "mean_absolute_difference_as_percent_of_the_mean_size": 4.2, "mean_absolute_difference_in_changes_between_members_as_percent_of_their_mean_size": 11.0}}}]}